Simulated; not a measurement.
{"material": "P4/nmm BaHfN₂(001) on R-3m GaGeTe(0001)", "family": "junctions of semiconductors and insulators", "design": {"substrate": "GaGeTe", "film": "BaHfN2", "fit": 1}, "method": "One abrupt interface between two stoichiometric slabs in vacuum, at 0 K, with the film strained to the substrate. Indices are on the axes of each space group's standard setting. Each crystal was relaxed beforehand in r²SCAN+rVV10 in VASP. The learned potential PET-MAD ranked its faces and endings, and with D3 chose the arrangement, and but for magnetic metals and some other magnets set the film's thinning and inner displacements and each slab's far face, which DFT holds as they are. r²SCAN+rVV10 in our DFT code (PAW, 480 eV, dipole correction) relaxed up to 6 Å on each side of the interface, and the same atoms of each slab alone, for up to three pairs of endings. The values are those of the pair with the highest work of separation less the cost of its two cuts, which is the potential's less what the bare slabs gain in DFT. Band edges are those of the unstrained bulk crystals in HSE06, plus any spin–orbit shift from r²SCAN in VASP, lined up by the atoms' potentials in each slab's middle, and followed to the interface along any field there.", "check_against_measurements": {"summary": "The valence offsets were compared with published measurements on 103 pairs, whatever face was measured, and the conduction offsets on 40, many of them derived from measured gaps. They were 0.91 and 0.93 eV off (root mean square). Half of the valence offsets were within 0.38 eV, but 19 missed by over 1 eV, and the worst by 3.9 eV. Sorted afterwards, those with a face that is said to be made neutral by a partly filled plane, or with a warning of a field, did no better than predicting no change, and those with a gap of over 6 eV were about 1.2 eV off. The work and the dipole are unchecked. About a fifth of the library was added after this comparison: most of its magnets, ordered alloys and semimetals, every crystal of over 24 atoms, and those with Pr, Nd or a noble gas.", "properties": {"valence offset": {"bar": "missed, with a mean error in a change of 0.92 eV, against a bar of 0.35 and 1.76 for predicting no change", "least_change_taken_as_resolved": "0.95 eV"}, "conduction offset": {"bar": "missed, with a mean error in a change of 0.70 eV, against a bar of 0.35 and 1.42 for predicting no change", "least_change_taken_as_resolved": "0.95 eV"}}}, "known_limit": "Our DFT code often warns that a k-mesh, which is shifted off Γ, lacks the crystal's symmetry. For 107 bulk crystals with that warning, the HSE06 gaps were within 0.1 eV of VASP's. Its effect on the slabs is untested.", "warnings": ["Spin–orbit coupling may close or invert GaGeTe's gap, which these edges don't allow for, so they may be out by a few tenths of an eV.", "Nothing tests how far the two crystals would react in time, or whether this interface could be grown. Other faces, endings or oxygen contents can give very different values."], "caution": "Some of these results are doubtful; see the notes after them.", "substrate": {"formula": "GaGeTe", "space_group": "R-3m", "lattice_lengths_A": [4.054, 4.054, 35.182], "face": "(0001)", "cells_in_the_ending": 1, "outer_planes_before_relaxing": "Te, Ga at 1.3 Å", "on_the_relaxed_bare_face": "each element's outermost atom lies at a depth of 0.0 Å for Te, 1.3 Å for Ga and 3.7 Å for Ge", "hse06_gap_eV": 0.8, "r2scan_rvv10_gap_without_spin_orbit_coupling_eV": 0.51, "spin_orbit_coupling_included": true, "bare_ionisation_energy_eV": 4.62, "bare_electron_affinity_eV": 3.82}, "film": {"formula": "BaHfN2", "space_group": "P4/nmm", "lattice_lengths_A": [4.123, 4.123, 8.356], "face": "(001)", "cells_in_the_ending": 1, "outer_planes_before_relaxing": "BaN, Hf at 2.2 Å, N₂ at 2.9 Å", "on_the_relaxed_bare_face": "each element's outermost atom lies at a depth of 0.0 Å for Ba, 0.3 Å for N and 2.2 Å for Hf", "note": "The lattice lengths are the unstrained crystal's, and the bare levels the strained film's.", "hse06_gap_eV": 2.14, "r2scan_rvv10_gap_without_spin_orbit_coupling_eV": 1.6, "spin_orbit_coupling_included": true, "bare_ionisation_energy_eV": 2.57, "bare_electron_affinity_eV": 0.43}, "fit": "5 cells of BaHfN₂(001) on 6 of GaGeTe(0001), with [100] along [1-210], in 85.4 Å² and 192 atoms; the film is strained by +2.2% and −1.7% in the plane and −0.1% along its normal", "values": {"valence_offset_eV": 0.23, "conduction_offset_eV": 1.57, "work_of_separation_J_per_m2": 0.38, "shortest_distance_across_A": 3.62, "interface_dipole_eV": -1.82, "alignment": "staggered (type II), with the lower conduction edge in GaGeTe and the higher valence edge in BaHfN₂"}, "standard_errors": {"valence_offset_eV": 0.2, "conduction_offset_eV": 0.2, "interface_dipole_eV": 0.2}, "definitions": {"valence_offset_eV": "The film's valence edge less the substrate's.", "conduction_offset_eV": "The film's conduction edge less the substrate's.", "work_of_separation_J_per_m2": "The energy to part the interface into two relaxed slabs, with the film still strained.", "shortest_distance_across_A": "The shortest distance between an atom of the substrate and one of the film.", "interface_dipole_eV": "How far joining raises the film's levels against the substrate's, from where a common vacuum level puts them.", "standard_errors": "Rough allowances for tied endings, a field in a slab, charge in r²SCAN's bands or a semimetal's gap on the k-mesh. They aren't statistical, and leave out the method's own error."}, "search": ["the learned potential PET-MAD, with D3's dispersion, relaxed 32 placings, and has a work of separation of 0.57 J/m² for this one", "GaGeTe ends, before relaxing and in one cell of its face, in Te, Ga at 1.3 Å", "BaHfN₂ ends, before relaxing and in one cell of its face, in BaN, Hf at 2.2 Å, N₂ at 2.9 Å"], "other_endings": [], "bonding": "shortest distance across 3.62 Å (Ba–Te, the film's atom first); contacts within 1.17 times their covalent radii and 0.7 Å of both atoms' shortest: Ba–Te 7.0 per nm² at 3.62–3.99 Å", "structure": {"cell_A": [[4.054, 0.0, 0.0], [0.0, 21.064, 0.0], [0.0, 0.0, 60.48]], "symbols": "Te Ga Ge Ge Ga Te Te Ga Ge Ge Ga Te Te Ga Ge Ge Ga Te Te Ga Ge Ge Ga Te Te Ga Ge Ge Ga Te Te Ga Ge Ge Ga Te Te Ga Ge Ge Ga Te Te Ga Ge Ge Ga Te Te Ga Ge Ge Ga Te Te Ga Ge Ge Ga Te Te Ga Ge Ge Ga Te Te Ga Ge Ge Ga Te Ba N Hf N N Hf N Ba Ba N Hf N N Hf N Ba Ba N Hf N N Hf N Ba Ba N Hf N N Hf N Ba Ba N Hf N N Hf N Ba Ba N Hf N N Hf N Ba Ba N Hf N N Hf N Ba Ba N Hf N N Hf N Ba Ba N Hf N N Hf N Ba Ba N Hf N N Hf N Ba Ba N Hf N N Hf N Ba Ba N Hf N N Hf N Ba Ba N Hf N N Hf N Ba Ba N Hf N N Hf N Ba Ba N Hf N N Hf N Ba", "substrate_atoms": 72, "positions_from_the_learned_potential_A": [[0.01, 0.0, 7.17], [2.03, 1.17, 8.43], [2.03, 1.17, 10.85], [0.0, 2.34, 11.66], [4.05, 2.34, 14.09], [2.03, 3.51, 15.35], [0.0, 2.34, 18.91], [2.03, 3.51, 20.17], [2.03, 3.51, 22.6], [2.03, 1.18, 23.39], [2.02, 1.21, 25.82], [4.05, 2.35, 27.17], [2.03, 3.51, 7.17], [0.01, 4.68, 8.43], [0.0, 4.68, 10.85], [2.03, 5.85, 11.66], [2.03, 5.85, 14.09], [4.05, 7.02, 15.35], [2.03, 5.85, 18.91], [-0.0, 7.02, 20.17], [4.05, 7.02, 22.6], [4.05, 4.68, 23.4], [0.0, 4.68, 25.83], [2.03, 5.84, 27.13], [0.01, 7.02, 7.17], [2.03, 8.19, 8.43], [2.03, 8.19, 10.85], [0.0, 9.36, 11.66], [4.05, 9.36, 14.09], [2.03, 10.53, 15.35], [0.0, 9.36, 18.91], [2.03, 10.53, 20.17], [2.03, 10.53, 22.6], [2.03, 8.19, 23.4], [2.02, 8.2, 25.83], [4.05, 9.35, 27.17], [2.03, 10.53, 7.17], [0.01, 11.71, 8.43], [0.0, 11.7, 10.85], [2.03, 12.87, 11.66], [2.03, 12.87, 14.09], [4.05, 14.04, 15.35], [2.03, 12.87, 18.91], [-0.0, 14.04, 20.17], [4.05, 14.04, 22.6], [4.05, 11.69, 23.39], [4.05, 11.67, 25.82], [2.02, 12.87, 27.07], [0.01, 14.05, 7.17], [2.03, 15.22, 8.43], [2.03, 15.21, 10.85], [-0.0, 16.38, 11.66], [4.05, 16.38, 14.09], [2.03, 17.55, 15.35], [-0.0, 16.38, 18.91], [2.03, 17.55, 20.17], [2.03, 17.55, 22.6], [2.03, 15.22, 23.39], [2.02, 15.23, 25.82], [4.05, 16.4, 27.14], [2.03, 17.56, 7.17], [0.01, 18.73, 8.43], [0.0, 18.72, 10.85], [2.03, 19.89, 11.66], [2.03, 19.89, 14.09], [4.05, 21.06, 15.35], [2.03, 19.89, 18.91], [-0.0, 0.0, 20.17], [4.05, 21.06, 22.6], [4.05, 18.72, 23.39], [4.05, 18.72, 25.81], [2.02, 19.9, 27.07], [0.03, 5.85, 53.31], [2.04, 7.95, 52.97], [2.05, 7.96, 51.01], [0.02, 7.96, 50.2], [2.05, 5.85, 50.38], [0.02, 5.85, 49.58], [0.02, 5.85, 47.61], [2.05, 7.96, 47.39], [0.02, 5.85, 44.86], [2.05, 7.96, 44.64], [2.05, 7.96, 42.66], [0.02, 7.96, 41.87], [2.05, 5.85, 42.03], [0.02, 5.85, 41.24], [0.02, 5.85, 39.26], [2.05, 7.96, 39.04], [0.02, 5.85, 36.51], [2.05, 7.96, 36.29], [2.05, 7.95, 34.3], [0.03, 7.95, 33.55], [2.05, 5.85, 33.69], [0.02, 5.85, 32.87], [0.02, 5.85, 30.92], [2.0, 7.94, 30.39], [0.03, 1.64, 53.31], [2.04, 3.74, 52.97], [2.05, 3.74, 51.01], [0.02, 3.75, 50.2], [2.05, 1.64, 50.38], [0.02, 1.64, 49.58], [0.02, 1.64, 47.61], [2.05, 3.75, 47.39], [0.02, 1.64, 44.86], [2.05, 3.75, 44.64], [2.05, 3.75, 42.66], [0.02, 3.75, 41.87], [2.05, 1.64, 42.03], [0.02, 1.64, 41.24], [0.02, 1.64, 39.26], [2.05, 3.75, 39.04], [0.02, 1.64, 36.51], [2.05, 3.75, 36.29], [2.05, 3.75, 34.3], [0.02, 3.76, 33.55], [2.05, 1.65, 33.72], [0.03, 1.66, 32.89], [0.02, 1.65, 30.95], [2.03, 3.75, 30.39], [0.03, 18.49, 53.31], [2.04, 20.59, 52.97], [2.05, 20.6, 51.01], [0.02, 20.6, 50.2], [2.05, 18.49, 50.38], [0.02, 18.49, 49.58], [0.02, 18.49, 47.61], [2.05, 20.6, 47.39], [0.02, 18.49, 44.86], [2.05, 20.6, 44.64], [2.05, 20.6, 42.66], [0.02, 20.6, 41.87], [2.05, 18.49, 42.03], [0.02, 18.49, 41.24], [0.02, 18.49, 39.26], [2.05, 20.6, 39.04], [0.02, 18.49, 36.51], [2.05, 20.6, 36.29], [2.05, 20.6, 34.31], [0.02, 20.6, 33.53], [2.05, 18.49, 33.71], [0.03, 18.48, 32.88], [0.03, 18.49, 30.94], [2.09, 20.6, 30.56], [0.03, 14.27, 53.31], [2.04, 16.38, 52.97], [2.05, 16.38, 51.01], [0.02, 16.38, 50.2], [2.05, 14.28, 50.38], [0.02, 14.28, 49.58], [0.02, 14.28, 47.61], [2.05, 16.39, 47.39], [0.02, 14.28, 44.86], [2.05, 16.39, 44.64], [2.05, 16.39, 42.66], [0.02, 16.39, 41.87], [2.05, 14.28, 42.03], [0.02, 14.28, 41.24], [0.02, 14.28, 39.26], [2.05, 16.39, 39.04], [0.02, 14.28, 36.51], [2.05, 16.39, 36.29], [2.05, 16.39, 34.31], [0.03, 16.39, 33.55], [2.05, 14.28, 33.71], [0.03, 14.29, 32.88], [0.03, 14.29, 30.93], [2.0, 16.38, 30.41], [0.03, 10.06, 53.31], [2.04, 12.17, 52.97], [2.05, 12.17, 51.01], [0.02, 12.17, 50.2], [2.05, 10.06, 50.38], [0.02, 10.07, 49.58], [0.02, 10.07, 47.61], [2.05, 12.17, 47.39], [0.02, 10.07, 44.86], [2.05, 12.17, 44.64], [2.05, 12.17, 42.66], [0.02, 12.17, 41.87], [2.05, 10.07, 42.03], [0.02, 10.07, 41.24], [0.02, 10.07, 39.26], [2.05, 12.17, 39.04], [0.02, 10.07, 36.51], [2.05, 12.17, 36.29], [2.05, 12.17, 34.3], [0.02, 12.17, 33.53], [2.05, 10.06, 33.72], [0.03, 10.05, 32.89], [0.03, 10.06, 30.95], [2.07, 12.14, 30.56]], "relaxed_positions_A": [[0.01, 0.0, 7.17], [2.03, 1.17, 8.43], [2.03, 1.17, 10.85], [0.0, 2.34, 11.66], [4.05, 2.34, 14.09], [2.03, 3.51, 15.35], [0.0, 2.34, 18.91], [2.03, 3.51, 20.17], [2.03, 3.51, 22.6], [2.03, 1.18, 23.41], [2.03, 1.22, 25.84], [4.05, 2.38, 27.16], [2.03, 3.51, 7.17], [0.01, 4.68, 8.43], [0.0, 4.68, 10.85], [2.03, 5.85, 11.66], [2.03, 5.85, 14.09], [4.05, 7.02, 15.35], [2.03, 5.85, 18.91], [0.0, 7.02, 20.17], [4.05, 7.02, 22.6], [4.05, 4.68, 23.4], [-0.0, 4.69, 25.83], [2.03, 5.85, 27.11], [0.01, 7.02, 7.17], [2.03, 8.19, 8.43], [2.03, 8.19, 10.85], [0.0, 9.36, 11.66], [4.05, 9.36, 14.09], [2.03, 10.53, 15.35], [0.0, 9.36, 18.91], [2.03, 10.53, 20.17], [2.03, 10.53, 22.6], [2.03, 8.19, 23.4], [2.02, 8.2, 25.83], [4.05, 9.35, 27.15], [2.03, 10.53, 7.17], [0.01, 11.71, 8.43], [0.0, 11.7, 10.85], [2.03, 12.87, 11.66], [2.03, 12.87, 14.09], [4.05, 14.04, 15.35], [2.03, 12.87, 18.91], [0.0, 14.04, 20.17], [4.05, 14.04, 22.6], [4.05, 11.7, 23.4], [4.05, 11.67, 25.83], [2.02, 12.88, 27.06], [0.01, 14.05, 7.17], [2.03, 15.22, 8.43], [2.03, 15.21, 10.85], [0.0, 16.38, 11.66], [4.05, 16.38, 14.09], [2.03, 17.55, 15.35], [0.0, 16.38, 18.91], [2.03, 17.55, 20.17], [2.03, 17.55, 22.6], [2.03, 15.22, 23.4], [2.02, 15.24, 25.83], [4.05, 16.41, 27.14], [2.03, 17.56, 7.17], [0.01, 18.73, 8.43], [0.0, 18.72, 10.85], [2.03, 19.89, 11.66], [2.03, 19.89, 14.09], [4.05, 21.06, 15.35], [2.03, 19.89, 18.91], [0.0, 0.0, 20.17], [4.05, 21.06, 22.6], [4.05, 18.72, 23.39], [4.05, 18.72, 25.82], [2.02, 19.91, 27.06], [0.03, 5.85, 53.29], [2.05, 7.95, 52.95], [2.05, 7.96, 50.99], [0.03, 7.96, 50.19], [2.05, 5.85, 50.36], [0.03, 5.85, 49.57], [0.03, 5.85, 47.59], [2.05, 7.96, 47.37], [0.03, 5.85, 44.84], [2.05, 7.96, 44.62], [2.05, 7.96, 42.64], [0.03, 7.96, 41.85], [2.05, 5.85, 42.01], [0.03, 5.85, 41.22], [0.03, 5.85, 39.24], [2.05, 7.96, 39.02], [0.03, 5.85, 36.49], [2.05, 7.96, 36.27], [2.05, 7.95, 34.29], [0.03, 7.95, 33.53], [2.05, 5.85, 33.68], [0.02, 5.85, 32.87], [0.03, 5.86, 30.91], [2.01, 7.95, 30.49], [0.03, 1.63, 53.29], [2.05, 3.74, 52.95], [2.05, 3.74, 50.99], [0.03, 3.74, 50.19], [2.05, 1.64, 50.36], [0.03, 1.64, 49.57], [0.03, 1.64, 47.59], [2.05, 3.75, 47.37], [0.03, 1.64, 44.84], [2.05, 3.75, 44.62], [2.05, 3.75, 42.64], [0.03, 3.75, 41.85], [2.05, 1.64, 42.01], [0.03, 1.64, 41.22], [0.03, 1.64, 39.24], [2.05, 3.75, 39.02], [0.03, 1.64, 36.49], [2.05, 3.75, 36.27], [2.05, 3.75, 34.29], [0.03, 3.75, 33.53], [2.05, 1.64, 33.69], [0.03, 1.65, 32.89], [0.03, 1.65, 30.94], [2.04, 3.74, 30.5], [0.03, 18.49, 53.29], [2.05, 20.59, 52.95], [2.05, 20.59, 50.99], [0.03, 20.6, 50.19], [2.05, 18.49, 50.36], [0.03, 18.49, 49.57], [0.03, 18.49, 47.59], [2.05, 20.6, 47.37], [0.03, 18.49, 44.84], [2.05, 20.6, 44.62], [2.05, 20.6, 42.64], [0.03, 20.6, 41.85], [2.05, 18.49, 42.01], [0.03, 18.49, 41.22], [0.03, 18.49, 39.24], [2.05, 20.6, 39.02], [0.03, 18.49, 36.49], [2.05, 20.6, 36.27], [2.05, 20.6, 34.29], [0.02, 20.6, 33.52], [2.05, 18.49, 33.69], [0.03, 18.48, 32.89], [0.03, 18.48, 30.93], [2.07, 20.59, 30.62], [0.03, 14.27, 53.29], [2.05, 16.38, 52.95], [2.05, 16.38, 50.99], [0.03, 16.38, 50.19], [2.05, 14.28, 50.36], [0.03, 14.28, 49.57], [0.03, 14.28, 47.59], [2.05, 16.38, 47.37], [0.03, 14.28, 44.84], [2.05, 16.38, 44.62], [2.05, 16.38, 42.64], [0.03, 16.38, 41.85], [2.05, 14.28, 42.01], [0.03, 14.28, 41.22], [0.03, 14.28, 39.24], [2.05, 16.38, 39.02], [0.03, 14.28, 36.49], [2.05, 16.38, 36.27], [2.05, 16.38, 34.29], [0.03, 16.38, 33.54], [2.05, 14.28, 33.69], [0.03, 14.28, 32.89], [0.03, 14.29, 30.93], [2.02, 16.38, 30.5], [0.03, 10.06, 53.29], [2.05, 12.17, 52.95], [2.05, 12.17, 50.99], [0.03, 12.17, 50.19], [2.05, 10.06, 50.36], [0.03, 10.06, 49.57], [0.03, 10.07, 47.59], [2.05, 12.17, 47.37], [0.03, 10.06, 44.84], [2.05, 12.17, 44.62], [2.05, 12.17, 42.64], [0.03, 12.17, 41.85], [2.05, 10.07, 42.01], [0.03, 10.07, 41.22], [0.03, 10.07, 39.24], [2.05, 12.17, 39.02], [0.03, 10.06, 36.49], [2.05, 12.17, 36.27], [2.05, 12.17, 34.29], [0.02, 12.17, 33.52], [2.05, 10.06, 33.69], [0.03, 10.05, 32.89], [0.03, 10.06, 30.94], [2.06, 12.16, 30.62]], "largest_force_eV_per_A": 0.012}, "notes_on_the_results": {"warnings": ["In r²SCAN's narrower gaps the two crystals' bands overlap, so charge that passes between them may make the offsets too small."]}, "run_times": ["structure search with the learned potential PET-MAD and D3 (192 atoms): 322 s on 16 vCPUs (AMD EPYC).", "r²SCAN+rVV10 potentials and edges of a bulk crystal in our DFT code, 2 runs (6 to 8 atoms): 5 to 6 s each on 16 vCPUs (AMD EPYC).", "HSE06 band edges of a bulk crystal in our DFT code, 2 runs (6 to 8 atoms): 8 to 15 s each on 16 vCPUs (AMD EPYC, Intel Xeon).", "r²SCAN+rVV10 relaxation of a slab in our DFT code, 3 runs (72 to 192 atoms): 178 to 2,530 s each on 16 vCPUs (Intel Xeon).", "r²SCAN+rVV10 single point of a slab in our DFT code (192 atoms): 413 s on 60 vCPUs (AMD EPYC).", "r²SCAN+rVV10 single point of a slab in our DFT code, 2 runs (72 to 120 atoms): 187 to 405 s each on 16 vCPUs (Intel Xeon)."]}